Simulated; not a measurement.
{"formula": "LiPd2Al4", "space_group": "R-3m", "property": "plasma frequency and Fermi velocity", "method": {"name": "r²SCAN", "program": "The DFT code and BoltzTraP2 26.3.1", "known_error": "In our tests on 28 metals, its plasma frequencies missed the measured ones by 13% in the median and were mostly too high, most of all in the magnets Fe and FeSn, at 1.7 and 2.6 times the measured."}, "notes": ["BoltzTraP2 interpolated the bands from 512 irreducible k-points. The sums over the Fermi surface are at 300 K, without spin–orbit coupling. The plasma frequency is Drude's, unscreened. All electrons are taken to have one mean free path λ, which isn't calculated. Correlations that make electrons heavier are left out."], "structure": {"cell": {"a": 4.251, "c": 20.533}, "sites": [["Li", "3a", 0, 0, 0], ["Pd", "6c", 0, 0, 0.2527], ["Al", "6c", 0, 0, 0.1291], ["Al", "6c", 0, 0, 0.3826]], "relaxed_in": "r²SCAN", "starting_structure": "a guess, made by putting other elements into another crystal's structure, and relaxing or resizing it with learned potentials"}, "values": {"plasma_frequency_eV": 7.67, "rms_fermi_velocity_1e5_m_per_s": 10.8, "resistivity_times_mean_free_path_1e-16_ohm_m2": 9.24, "lowest_plasma_frequency_eV": 7.31, "highest_plasma_frequency_eV": 7.84, "resistivity_times_mean_free_path_along_best_axis_1e-16_ohm_m2": 8.84, "resistivity_times_mean_free_path_along_worst_axis_1e-16_ohm_m2": 10.2}, "ground_state": {"method": "r²SCAN", "program": "dft", "energy_above_hull_meV_per_atom": 0, "magnetic_order": "none"}, "notes_on_the_results": {"notes": ["The plasma frequency is 7.84 eV in the ab plane and 7.31 along c, with a root mean square of 7.67. On their own k-mesh, these sums have 0.29 states per eV and atom at the Fermi level.", "The resistivity times λ is 8.84 × 10⁻¹⁶ Ω m² in the ab plane and 10.2 along c, with a harmonic mean of 9.24."]}, "run_times": {"this_property": ["r²SCAN single point with band energies, 2 runs (7 atoms, 500 k-points): 13 s (bands at 98 k-points) and 14 s (bands at 213 k-points) on 4 vCPUs (Intel Xeon).", "r²SCAN single point with band energies, 3 runs (7 atoms, 500 k-points): from 3 s to 7 s (both of those: bands at 320 k-points) on 16 vCPUs, summing to 14 s.", "BoltzTraP2, band interpolation and Boltzmann transport, 3 runs (7 atoms, 5 bands): from 9 s (98 irreducible k-points) to 13 s (512 irreducible k-points) on 4 vCPUs (AMD EPYC), summing to 33 s.", "Together these used 7.7 vCPU-minutes."]}}